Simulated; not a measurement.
{"material": "I222 Ag₂BaSnS₄(100) on R-3m KPrS₂(0001)", "family": "junctions of semiconductors and insulators", "design": {"substrate": "KPrS2", "film": "Ag2BaSnS4", "fit": 1}, "method": "One abrupt interface between two stoichiometric slabs in vacuum, at 0 K, with the film strained to the substrate. Indices are on the axes of each space group's standard setting. Each crystal was relaxed beforehand in r²SCAN+rVV10 in VASP. The learned potential PET-MAD ranked its faces and endings, and with D3 chose the arrangement, and but for magnetic metals and some other magnets set the film's thinning and inner displacements and each slab's far face, which DFT holds as they are. r²SCAN+rVV10 in our DFT code (PAW, 480 eV, dipole correction) relaxed up to 6 Å on each side of the interface, and the same atoms of each slab alone, for up to three pairs of endings. The values are those of the pair with the highest work of separation less the cost of its two cuts, which is the potential's less what the bare slabs gain in DFT. Band edges are those of the unstrained bulk crystals in HSE06, plus any spin–orbit shift from r²SCAN in VASP, lined up by the atoms' potentials in each slab's middle, and followed to the interface along any field there.", "check_against_measurements": {"summary": "The valence offsets were compared with published measurements on 103 pairs, whatever face was measured, and the conduction offsets on 40, many of them derived from measured gaps. They were 0.91 and 0.93 eV off (root mean square). Half of the valence offsets were within 0.38 eV, but 19 missed by over 1 eV, and the worst by 3.9 eV. Sorted afterwards, those with a face that is said to be made neutral by a partly filled plane, or with a warning of a field, did no better than predicting no change, and those with a gap of over 6 eV were about 1.2 eV off. The work and the dipole are unchecked. About a fifth of the library was added after this comparison: most of its magnets, ordered alloys and semimetals, every crystal of over 24 atoms, and those with Pr, Nd or a noble gas.", "properties": {"valence offset": {"bar": "missed, with a mean error in a change of 0.92 eV, against a bar of 0.35 and 1.76 for predicting no change", "least_change_taken_as_resolved": "0.95 eV"}, "conduction offset": {"bar": "missed, with a mean error in a change of 0.70 eV, against a bar of 0.35 and 1.42 for predicting no change", "least_change_taken_as_resolved": "0.95 eV"}}}, "warnings": ["The 4f electrons of Pr are held in the core, as for a trivalent atom, by pslibrary's PAW files with an added f projector that was set by agreement with VASP.", "In real KPrS₂, 4f levels can lie inside this gap, which may then be narrower, and neither code has them.", "Nothing tests how far the two crystals would react in time, or whether this interface could be grown. Other faces, endings or oxygen contents can give very different values."], "caution": "Some of these results are doubtful; see the notes after them.", "substrate": {"formula": "KPrS2", "space_group": "R-3m", "lattice_lengths_A": [4.207, 4.207, 21.896], "face": "(0001)", "cells_in_the_ending": 2, "outer_planes_before_relaxing": "K, S₂ at 2.1 Å", "on_the_relaxed_bare_face": "each element's outermost atom lies at a depth of 0.0 Å for K, 1.7 Å for S and 3.3 Å for Pr", "hse06_gap_eV": 3.08, "r2scan_rvv10_gap_without_spin_orbit_coupling_eV": 2.54, "spin_orbit_coupling_included": true, "bare_ionisation_energy_eV": 2.84, "bare_electron_affinity_eV": -0.23}, "film": {"formula": "Ag2BaSnS4", "space_group": "I222", "lattice_lengths_A": [6.845, 7.15, 8.089], "face": "(100)", "cells_in_the_ending": 1, "outer_planes_before_relaxing": "S₂, Ag₂BaSn at 1.4 Å, S₂ at 2.8 Å", "on_the_relaxed_bare_face": "each element's outermost atom lies at a depth of 0.0 Å for S, 1.1 Å for Sn, 1.5 Å for Ag and 1.5 Å for Ba", "note": "The lattice lengths are the unstrained crystal's, and the bare levels the strained film's.", "hse06_gap_eV": 1.32, "r2scan_rvv10_gap_without_spin_orbit_coupling_eV": 0.72, "spin_orbit_coupling_included": true, "bare_ionisation_energy_eV": 5.25, "bare_electron_affinity_eV": 3.93}, "fit": "1 cell of Ag₂BaSnS₄(100) on 4 of KPrS₂(0001), with [010] along [10-10], in 61.3 Å² and 104 atoms; the film is strained by +4.0% and +1.9% in the plane and −2.2% along its normal", "values": {"valence_offset_eV": -0.81, "conduction_offset_eV": -2.57, "work_of_separation_J_per_m2": 0.23, "shortest_distance_across_A": 3.23, "interface_dipole_eV": 1.6, "alignment": "staggered (type II), with the lower conduction edge in Ag₂BaSnS₄ and the higher valence edge in KPrS₂"}, "standard_errors": {}, "definitions": {"valence_offset_eV": "The film's valence edge less the substrate's.", "conduction_offset_eV": "The film's conduction edge less the substrate's.", "work_of_separation_J_per_m2": "The energy to part the interface into two relaxed slabs, with the film still strained.", "shortest_distance_across_A": "The shortest distance between an atom of the substrate and one of the film.", "interface_dipole_eV": "How far joining raises the film's levels against the substrate's, from where a common vacuum level puts them."}, "search": ["the learned potential PET-MAD, with D3's dispersion, relaxed 32 placings, and has a work of separation of 0.38 J/m² for this one", "KPrS₂(0001) is made neutral by a partly filled outer plane, and ends, before relaxing and in 2 cells of its face, in K, S₂ at 2.1 Å", "Ag₂BaSnS₄ ends, before relaxing and in one cell of its face, in S₂, Ag₂BaSn at 1.4 Å, S₂ at 2.8 Å", "Ag₂BaSnS₄ is chiral, and the search may have laid it in either hand", "the potential has no spin, and was given La in place of Pr"], "other_endings": [], "bonding": "shortest distance across 3.23 Å (S–K, the film's atom first); contacts within 1.17 times their covalent radii and 0.7 Å of both atoms' shortest: S–K 4.9 per nm² at 3.23–3.31 Å, Ag–K 4.9 per nm² at 3.49–3.98 Å", "structure": {"cell_A": [[0.0, 7.287, 0.0], [-8.415, 0.0, 0.0], [0.0, 0.0, 60.48]], "symbols": "K S S Pr Pr S S K K S S Pr Pr S S K K S S Pr Pr S S K K S S Pr Pr S S K K S S Pr Pr S S K K S S Pr Pr S S K S S Ag Ag Ba Sn S S S S Ag Ag Ba Sn S S S S Ag Ag Ba Sn S S S S Ag Ag Ba Sn S S S S Ag Ag Ba Sn S S S S Ag Ag Ba Sn S S S S Ag Ag Ba Sn S S", "substrate_atoms": 48, "positions_from_the_learned_potential_A": [[-2.11, 3.67, 7.36], [-4.21, 2.46, 9.13], [-2.11, 6.05, 9.19], [-2.11, 1.2, 10.69], [-0.01, 4.88, 10.77], [-0.0, 0.03, 12.3], [-2.11, 3.61, 12.3], [-0.0, 2.43, 14.37], [-2.1, 6.07, 14.37], [-2.1, 1.21, 16.47], [-4.21, 4.86, 16.47], [-0.0, 7.29, 18.02], [-2.1, 3.64, 18.02], [-2.1, 6.07, 19.57], [-0.0, 2.43, 19.57], [-2.1, 1.21, 21.67], [-0.0, 4.86, 21.67], [-4.21, 7.27, 23.69], [-2.11, 3.67, 23.68], [-2.1, 6.09, 25.33], [-8.41, 2.41, 25.23], [-8.4, 4.81, 26.81], [-2.09, 1.25, 26.74], [-2.11, 3.65, 28.7], [-6.31, 3.67, 7.36], [-0.0, 2.46, 9.13], [-6.31, 6.05, 9.19], [-6.31, 1.2, 10.69], [-4.21, 4.88, 10.77], [-4.21, 0.03, 12.3], [-6.31, 3.61, 12.3], [-4.21, 2.43, 14.37], [-6.31, 6.07, 14.37], [-6.31, 1.21, 16.47], [-8.41, 4.86, 16.47], [-4.21, 7.29, 18.02], [-6.31, 3.64, 18.02], [-6.31, 6.07, 19.57], [-4.21, 2.43, 19.57], [-6.31, 1.21, 21.67], [-4.21, 4.86, 21.67], [-8.41, 7.26, 23.68], [-6.3, 3.67, 23.68], [-6.31, 6.1, 25.32], [-4.21, 2.41, 25.26], [-4.21, 4.83, 26.83], [-6.33, 1.24, 26.82], [-6.28, 3.64, 28.69], [-0.99, 1.8, 53.12], [-4.16, 6.34, 53.11], [-1.14, 3.84, 51.66], [-4.03, 4.29, 51.66], [-6.79, 0.43, 51.58], [-2.58, 0.43, 51.98], [-1.22, 6.18, 50.59], [-3.93, 1.96, 50.59], [-5.38, 5.53, 49.72], [-8.19, 2.61, 49.72], [-4.23, 0.48, 48.51], [-0.94, 0.37, 48.51], [-2.58, 4.07, 48.31], [-6.78, 4.07, 48.46], [-5.36, 2.66, 47.1], [-8.21, 5.48, 47.1], [-1.16, 1.82, 46.45], [-3.99, 6.31, 46.45], [-8.33, 4.07, 45.1], [-5.23, 4.07, 45.1], [-6.78, 0.42, 45.1], [-2.58, 0.42, 45.09], [-1.15, 6.31, 43.75], [-4.0, 1.83, 43.75], [-5.37, 5.47, 43.11], [-8.2, 2.67, 43.1], [-4.13, 0.42, 41.76], [-1.03, 0.42, 41.75], [-2.58, 4.07, 41.75], [-6.78, 4.07, 41.75], [-5.36, 2.66, 40.4], [-8.21, 5.48, 40.4], [-1.16, 1.82, 39.76], [-3.99, 6.31, 39.76], [-8.33, 4.07, 38.41], [-5.23, 4.07, 38.41], [-6.78, 0.42, 38.41], [-2.58, 0.42, 38.4], [-1.15, 6.31, 37.05], [-4.0, 1.83, 37.05], [-5.37, 5.47, 36.41], [-8.2, 2.67, 36.41], [-4.21, 0.37, 34.99], [-0.96, 0.51, 35.01], [-2.58, 4.08, 35.29], [-6.78, 4.06, 35.06], [-5.43, 2.58, 33.75], [-8.15, 5.56, 33.79], [-1.18, 1.94, 32.86], [-3.96, 6.17, 32.89], [-1.08, 4.32, 31.96], [-4.0, 3.82, 31.92], [-6.79, 0.39, 31.88], [-2.56, 0.38, 31.51], [-1.0, 6.26, 30.35], [-4.16, 1.81, 30.4]], "relaxed_positions_A": [[-2.11, 3.67, 7.36], [-4.21, 2.46, 9.13], [-2.11, 6.05, 9.19], [-2.11, 1.2, 10.69], [-0.01, 4.88, 10.77], [-0.0, 0.03, 12.3], [-2.11, 3.61, 12.3], [0.0, 2.43, 14.37], [-2.1, 6.07, 14.37], [-2.1, 1.21, 16.47], [-4.21, 4.86, 16.47], [0.0, 7.29, 18.02], [-2.1, 3.64, 18.02], [-2.1, 6.07, 19.57], [0.0, 2.43, 19.57], [-2.1, 1.21, 21.67], [0.0, 4.86, 21.67], [-4.21, 7.27, 23.78], [-2.11, 3.67, 23.77], [-2.1, 6.11, 25.36], [-8.42, 2.41, 25.29], [-8.4, 4.84, 26.88], [-2.09, 1.24, 26.83], [-2.13, 3.63, 28.64], [-6.31, 3.67, 7.36], [-0.0, 2.46, 9.13], [-6.31, 6.05, 9.19], [-6.31, 1.2, 10.69], [-4.21, 4.88, 10.77], [-4.21, 0.03, 12.3], [-6.31, 3.61, 12.3], [-4.21, 2.43, 14.37], [-6.31, 6.07, 14.37], [-6.31, 1.21, 16.47], [-8.41, 4.86, 16.47], [-4.21, 7.29, 18.02], [-6.31, 3.64, 18.02], [-6.31, 6.07, 19.57], [-4.21, 2.43, 19.57], [-6.31, 1.21, 21.67], [-4.21, 4.86, 21.67], [-8.41, 7.27, 23.77], [-6.31, 3.67, 23.77], [-6.31, 6.1, 25.35], [-4.2, 2.41, 25.3], [-4.21, 4.86, 26.88], [-6.32, 1.24, 26.89], [-6.28, 3.66, 28.65], [-1.0, 1.78, 53.07], [-4.17, 6.32, 53.06], [-1.15, 3.82, 51.61], [-4.04, 4.27, 51.61], [-6.8, 0.41, 51.53], [-2.59, 0.41, 51.93], [-1.23, 6.16, 50.54], [-3.94, 1.94, 50.54], [-5.39, 5.51, 49.67], [-8.2, 2.59, 49.67], [-4.24, 0.46, 48.46], [-0.95, 0.35, 48.46], [-2.59, 4.05, 48.26], [-6.79, 4.05, 48.41], [-5.37, 2.64, 47.05], [-8.21, 5.46, 47.05], [-1.17, 1.81, 46.4], [-4.0, 6.29, 46.4], [-8.34, 4.05, 45.05], [-5.24, 4.05, 45.05], [-6.79, 0.41, 45.05], [-2.59, 0.41, 45.04], [-1.16, 6.29, 43.7], [-4.01, 1.81, 43.7], [-5.38, 5.45, 43.06], [-8.2, 2.65, 43.05], [-4.14, 0.4, 41.71], [-1.04, 0.4, 41.7], [-2.59, 4.05, 41.7], [-6.79, 4.05, 41.7], [-5.37, 2.64, 40.35], [-8.21, 5.46, 40.35], [-1.17, 1.81, 39.71], [-4.0, 6.29, 39.71], [-8.34, 4.05, 38.36], [-5.24, 4.05, 38.36], [-6.79, 0.41, 38.36], [-2.59, 0.41, 38.35], [-1.16, 6.29, 37.0], [-4.01, 1.81, 37.0], [-5.38, 5.45, 36.36], [-8.2, 2.65, 36.36], [-4.26, 0.37, 34.93], [-0.91, 0.47, 34.94], [-2.58, 4.05, 35.2], [-6.78, 4.04, 35.0], [-5.42, 2.55, 33.71], [-8.17, 5.55, 33.75], [-1.18, 1.92, 32.84], [-3.95, 6.17, 32.87], [-1.1, 4.29, 31.91], [-4.0, 3.83, 31.9], [-6.79, 0.35, 31.73], [-2.56, 0.38, 31.45], [-1.02, 6.23, 30.32], [-4.15, 1.83, 30.4]], "largest_force_eV_per_A": 0.037}, "notes_on_the_results": {"warnings": ["KPrS₂'s bare levels, and so the dipole, are those of its partly filled plane, and may be far from a real surface's. So may the line-up, where the crystals hardly bond.", "In the slab of Ag₂BaSnS₄, the elements' potentials have shifted from the bulk's by amounts that differ by 0.28 eV, and their mean places its edges.", "The joined cell has rearranged, moving an atom of Ag in Ag₂BaSnS₄ by 1.3 Å, and another search could end elsewhere.", "Alone, the slab of Ag₂BaSnS₄ has rearranged, moving an atom of Ag by 1.3 Å, much as in the joined cell. Its bare levels are that slab's, and the work is measured against it."]}, "run_times": ["structure search with the learned potential PET-MAD and D3 (104 atoms): 105 s on 16 vCPUs (Intel Xeon).", "r²SCAN+rVV10 potentials and edges of a bulk crystal in our DFT code, 2 runs (4 to 8 atoms): 5 to 7 s each on 16 vCPUs (AMD EPYC).", "HSE06 band edges of a bulk crystal in our DFT code (4 atoms): 12 s on 16 vCPUs (AMD EPYC).", "HSE06 band edges of a bulk crystal in our DFT code (8 atoms): 9 s on 16 vCPUs (AMD EPYC).", "r²SCAN+rVV10 relaxation of a slab in our DFT code, 3 runs (48 to 104 atoms): 43 to 388 s each on 16 vCPUs (Intel Xeon).", "r²SCAN+rVV10 single point of a slab in our DFT code, 3 runs (48 to 104 atoms): 39 to 557 s each on 16 vCPUs (Intel Xeon)."]}